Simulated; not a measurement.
{"material": "R-3m Ba₃P₂O₈(0001) on Pnma LaFeO₃(110)", "family": "junctions of semiconductors and insulators", "design": {"substrate": "LaFeO3", "film": "Ba3P2O8", "fit": 1}, "method": "One abrupt interface between two stoichiometric slabs in vacuum, at 0 K, with the film strained to the substrate. Indices are on the axes of each space group's standard setting. Each crystal was relaxed beforehand in r²SCAN+rVV10 in VASP. The learned potential PET-MAD ranked its faces and endings, and with D3 chose the arrangement, and but for magnetic metals and some other magnets set the film's thinning and inner displacements and each slab's far face, which DFT holds as they are. r²SCAN+rVV10 in our DFT code (PAW, 480 eV, dipole correction) relaxed up to 6 Å on each side of the interface, and the same atoms of each slab alone, for up to three pairs of endings. The values are those of the pair with the highest work of separation less the cost of its two cuts, which is the potential's less what the bare slabs gain in DFT. Band edges are those of the unstrained bulk crystals in HSE06, plus any spin–orbit shift from r²SCAN in VASP, lined up by the atoms' potentials in each slab's middle, and followed to the interface along any field there.", "check_against_measurements": {"summary": "The valence offsets were compared with published measurements on 103 pairs, whatever face was measured, and the conduction offsets on 40, many of them derived from measured gaps. They were 0.91 and 0.93 eV off (root mean square). Half of the valence offsets were within 0.38 eV, but 19 missed by over 1 eV, and the worst by 3.9 eV. Sorted afterwards, those with a face that is said to be made neutral by a partly filled plane, or with a warning of a field, did no better than predicting no change, and those with a gap of over 6 eV were about 1.2 eV off. The work and the dipole are unchecked. About a fifth of the library was added after this comparison: most of its magnets, ordered alloys and semimetals, every crystal of over 24 atoms, and those with Pr, Nd or a noble gas.", "properties": {"valence offset": {"bar": "missed, with a mean error in a change of 0.92 eV, against a bar of 0.35 and 1.76 for predicting no change", "least_change_taken_as_resolved": "0.95 eV"}, "conduction offset": {"bar": "missed, with a mean error in a change of 0.70 eV, against a bar of 0.35 and 1.42 for predicting no change", "least_change_taken_as_resolved": "0.95 eV"}}}, "known_limit": "Our DFT code often warns that a k-mesh, which is shifted off Γ, lacks the crystal's symmetry. For 107 bulk crystals with that warning, the HSE06 gaps were within 0.1 eV of VASP's. Its effect on the slabs is untested.", "warnings": ["HSE06 can miss a magnet's gap by over 1 eV. It makes those of iron(III)'s and chromium(III)'s oxides too wide, and those of manganese(II)'s compounds too narrow.", "Nothing tests how far the two crystals would react in time, or whether this interface could be grown. Other faces, endings or oxygen contents can give very different values."], "caution": "Some of these results are doubtful; see the notes after them.", "substrate": {"formula": "LaFeO3", "space_group": "Pnma", "lattice_lengths_A": [5.544, 7.82, 5.533], "face": "(110)", "cells_in_the_ending": 1, "outer_planes_before_relaxing": "LaO₂, O at 0.4 Å, Fe₂ at 1.2 Å, LaO₃ at 2.2 Å (the cut goes through a plane of La₂O₅, and leaves it partly filled, with LaO₂)", "on_the_relaxed_bare_face": "each element's outermost atom lies at a depth of 0.0 Å for La, 0.1 Å for O and 1.0 Å for Fe", "space_group_note": "The group is that without the spins. The cell was relaxed in a magnetic order of lower symmetry.", "hse06_gap_eV": 3.66, "r2scan_rvv10_gap_without_spin_orbit_coupling_eV": 1.7, "spin_orbit_coupling_included": false, "bare_ionisation_energy_eV": 5.78, "bare_electron_affinity_eV": 2.12}, "film": {"formula": "Ba3P2O8", "space_group": "R-3m", "lattice_lengths_A": [5.575, 5.575, 20.902], "face": "(0001)", "cells_in_the_ending": 1, "outer_planes_before_relaxing": "Ba, O₃ at 0.5 Å, P at 1.1 Å, BaO₂ at 2.6 Å", "on_the_relaxed_bare_face": "each element's outermost atom lies at a depth of 0.0 Å for Ba, 0.4 Å for O and 1.0 Å for P", "note": "The lattice lengths are the unstrained crystal's, and the bare levels the strained film's.", "hse06_gap_eV": 7.06, "r2scan_rvv10_gap_without_spin_orbit_coupling_eV": 5.98, "spin_orbit_coupling_included": true, "bare_ionisation_energy_eV": 5.25, "bare_electron_affinity_eV": -1.81}, "fit": "2 cells of Ba₃P₂O₈(0001) on 1 of LaFeO₃(110), with [1-210] along [001], in 53.0 Å² and 158 atoms; the film is strained by −0.7% and −0.8% in the plane and +0.7% along its normal", "values": {"valence_offset_eV": -0.71, "conduction_offset_eV": 2.69, "work_of_separation_J_per_m2": 1.04, "shortest_distance_across_A": 2.49, "interface_dipole_eV": -1.24, "alignment": "straddling (type I), with the lower conduction edge in LaFeO₃ and the higher valence edge in LaFeO₃"}, "standard_errors": {"work_of_separation_J_per_m2": 0.01, "valence_offset_eV": 0.02, "conduction_offset_eV": 0.02, "interface_dipole_eV": 0.19}, "definitions": {"valence_offset_eV": "The film's valence edge less the substrate's.", "conduction_offset_eV": "The film's conduction edge less the substrate's.", "work_of_separation_J_per_m2": "The energy to part the interface into two relaxed slabs, with the film still strained.", "shortest_distance_across_A": "The shortest distance between an atom of the substrate and one of the film.", "interface_dipole_eV": "How far joining raises the film's levels against the substrate's, from where a common vacuum level puts them.", "standard_errors": "Rough allowances for tied endings, a field in a slab, charge in r²SCAN's bands or a semimetal's gap on the k-mesh. They aren't statistical, and leave out the method's own error."}, "search": ["the learned potential PET-MAD, with D3's dispersion, relaxed 48 placings of 3 pairs of endings, and has a work of separation of 1.06 J/m² for this one", "LaFeO₃ ends, before relaxing and in one cell of its face, in LaO₂, O at 0.4 Å, Fe₂ at 1.2 Å, LaO₃ at 2.2 Å (the cut goes through a plane of La₂O₅, and leaves it partly filled, with LaO₂)", "Ba₃P₂O₈ ends, before relaxing and in one cell of its face, in Ba, O₃ at 0.5 Å, P at 1.1 Å, BaO₂ at 2.6 Å", "the potential has no spin, and was given Ga in place of Fe"], "other_endings": ["in the same DFT with LaFeO₃ ending in LaO₂, O at 0.5 Å, Fe₂ at 1.3 Å, LaO₃ at 2.3 Å (the cut goes through a plane of La₂O₅, and leaves it partly filled, with LaO₂), which ranks 0.01 J/m² behind: valence offset −0.76 eV, conduction offset +2.64 eV, dipole −1.63 eV and work of separation 1.03 J/m², with a bare ionisation energy of 6.12 eV for LaFeO₃ and O–La nearest across (its joined cell's furthest atom, of O, moved 0.37 Å)", "in the same DFT with LaFeO₃ ending in another arrangement of the same planes, which ranks 0.10 J/m² behind: valence offset −0.61 eV, conduction offset +2.80 eV, dipole −1.38 eV and work of separation 0.89 J/m², with a bare ionisation energy of 6.02 eV for LaFeO₃ and O–La nearest across (its joined cell's furthest atom, of O, moved 0.48 Å)", "another pair of endings ties with the first, in this ranking or in the potential's alone, so its values could have come first"], "bonding": "shortest distance across 2.49 Å (O–La, the film's atom first); contacts within 1.17 times their covalent radii and 0.7 Å of both atoms' shortest: O–La 5.7 per nm² at 2.49–3.03 Å, Ba–O 5.7 per nm² at 2.59–2.74 Å", "magnetism": ["bulk LaFeO₃ is antiferromagnetic, with 4.0 µB on Fe, which came lowest from 4 collinear starts in VASP's r²SCAN before it was relaxed, by 93 meV for each magnetic atom; longer and non-collinear orders weren't tried, and the real crystal's may differ", "in our DFT code's spheres, which differ from VASP's, its magnetic atoms nearest the interface have 3.4 to 3.6 µB on Fe, against 3.4 to 3.6 µB on Fe at the bare face; inside the slab they have 3.7 to 3.8 µB on Fe", "LaFeO₃'s cells are counted as magnetic ones, and its slab's moments needn't cancel", "LaFeO₃'s edges leave out spin–orbit coupling", "with spins started as in the bulk, the joined cell has 0.0 µB, and its parts 0.0"], "moments_of_the_structures_atoms_bohr_magnetons": [-0.2, -0.18, -0.02, -0.19, -3.41, -3.49, -0.03, -0.01, -0.08, 0.12, -0.04, -0.06, -0.0, -0.08, 3.69, 3.67, 0.01, -0.0, 0.0, -0.03, -0.03, -0.02, 0.0, -0.06, -3.77, -3.74, -0.0, -0.0, 0.01, 0.01, 0.0, 0.01, -0.0, -0.0, 3.78, 3.78, 0.0, 0.0, -0.0, -0.0, 0.01, 0.0, -0.0, -0.01, -3.78, -3.78, -0.0, 0.0, -0.02, 0.0, -0.02, 0.01, 0.0, -0.0, 3.77, 3.74, 0.05, -0.0, 0.02, 0.02, -0.0, 0.03, 0.0, 0.0, -3.74, -3.69, 0.09, 0.0, 0.03, 0.09, -0.02, 0.08, 0.0, 0.05, 3.41, 3.62, 0.17, 0.01, 0.15, 0.13, -0.0, 0.0, 0.0, 0.0, 0.0, 0.0, -0.0, -0.0, -0.0, -0.0, -0.0, 0.0, 0.0, 0.0, -0.0, 0.0, -0.0, 0.0, 0.0, -0.0, -0.0, -0.0, 0.0, 0.0, 0.0, 0.0, 0.0, 0.0, 0.0, 0.0, 0.0, 0.0, 0.0, 0.0, 0.0, 0.0, -0.0, 0.0, 0.0, -0.0, 0.0, 0.0, -0.0, 0.0, 0.0, 0.0, 0.0, -0.0, 0.0, 0.0, 0.0, 0.0, -0.0, 0.0, -0.0, -0.0, -0.0, 0.0, -0.0, -0.0, 0.0, -0.0, 0.0, -0.0, 0.0, 0.0, 0.0, 0.0, 0.0, 0.0, 0.0, 0.0, 0.0, -0.0, 0.0, 0.0, 0.0, 0.0], "structure": {"cell_A": [[5.533, 0.0, 0.0], [0.0, 9.585, 0.0], [0.0, 0.0, 53.76]], "symbols": "O O La O Fe Fe O La O O O O La O Fe Fe O La O O O O La O Fe Fe O La O O O O La O Fe Fe O La O O O O La O Fe Fe O La O O O O La O Fe Fe O La O O O O La O Fe Fe O La O O O O La O Fe Fe O La O O Ba O O O P O Ba O P O O O Ba Ba O O O P O Ba O P O O O Ba Ba O O O P O Ba O P O O O Ba Ba O O O P O Ba O P O O O Ba Ba O O O P O Ba O P O O O Ba Ba O O O P O Ba O P O O O Ba", "substrate_atoms": 80, "positions_from_the_learned_potential_A": [[5.28, 5.75, 7.2], [2.24, 7.22, 7.87], [3.23, 5.1, 7.48], [3.8, 2.83, 7.84], [2.81, 1.77, 8.91], [0.54, 6.74, 8.48], [1.46, 0.59, 9.29], [2.94, 8.13, 9.84], [2.2, 3.08, 10.08], [4.01, 5.29, 9.66], [1.21, 5.62, 9.85], [5.32, 7.96, 9.7], [5.39, 3.29, 9.89], [4.1, 0.93, 10.0], [0.16, 0.1, 10.71], [2.65, 4.8, 10.87], [1.52, 8.72, 11.7], [0.01, 6.51, 11.85], [0.38, 1.68, 11.89], [4.02, 3.74, 11.97], [1.23, 4.41, 12.17], [3.09, 6.44, 11.96], [2.83, 1.57, 12.15], [4.29, 8.92, 12.22], [2.77, 8.02, 13.11], [0.0, 3.22, 13.11], [1.21, 7.07, 13.91], [2.73, 4.91, 14.1], [2.35, 0.07, 14.17], [4.33, 2.06, 14.21], [1.56, 2.78, 14.27], [5.12, 4.77, 14.3], [5.5, 9.51, 14.37], [3.97, 7.36, 14.57], [0.0, 6.41, 15.37], [2.77, 1.62, 15.37], [1.56, 5.46, 16.17], [0.04, 3.31, 16.36], [0.41, 8.05, 16.43], [3.97, 0.46, 16.47], [1.21, 1.18, 16.53], [3.18, 3.17, 16.56], [2.8, 7.91, 16.63], [4.33, 5.76, 16.83], [2.77, 4.81, 17.63], [0.0, 0.02, 17.63], [1.21, 3.86, 18.43], [2.73, 1.71, 18.62], [2.35, 6.45, 18.7], [4.33, 8.44, 18.73], [1.56, 9.16, 18.79], [5.12, 1.57, 18.82], [5.5, 6.31, 18.89], [3.97, 4.16, 19.09], [5.52, 3.18, 19.88], [2.79, 8.02, 19.91], [1.49, 2.27, 20.75], [0.03, 0.08, 20.86], [0.34, 4.79, 20.99], [4.07, 6.87, 20.78], [1.3, 7.44, 21.13], [3.16, 9.57, 21.1], [2.73, 4.73, 21.01], [4.24, 2.53, 21.29], [2.81, 1.6, 22.28], [5.44, 6.42, 22.11], [1.28, 0.65, 22.95], [2.56, 7.95, 23.27], [2.36, 3.31, 23.29], [4.03, 5.38, 22.86], [1.18, 5.76, 23.56], [4.94, 8.02, 23.09], [5.51, 3.29, 23.2], [4.14, 1.09, 23.73], [5.5, 9.52, 24.09], [2.95, 4.87, 24.29], [0.98, 8.53, 25.21], [5.39, 6.37, 25.67], [4.54, 4.15, 25.16], [3.11, 6.56, 25.22], [2.26, 1.48, 46.56], [3.51, 3.95, 46.12], [1.01, 3.95, 46.12], [2.26, 6.12, 46.11], [2.26, 4.67, 45.57], [2.26, 4.67, 44.03], [5.03, 3.08, 44.06], [2.26, 1.47, 44.01], [2.26, 1.48, 42.47], [1.01, 2.21, 41.94], [3.52, 2.21, 41.94], [5.03, 4.82, 41.94], [2.26, 4.67, 41.4], [5.03, 3.08, 39.66], [0.75, 5.54, 39.11], [3.77, 5.54, 39.11], [2.26, 2.94, 39.11], [2.26, 1.48, 38.58], [5.03, 6.27, 37.05], [2.26, 4.68, 37.02], [5.03, 3.07, 36.99], [5.03, 3.08, 35.46], [3.77, 3.81, 34.92], [0.75, 3.81, 34.93], [5.03, 1.62, 34.93], [5.03, 6.27, 34.38], [2.26, 4.68, 32.64], [0.75, 2.36, 32.09], [3.76, 2.36, 32.15], [5.02, 4.54, 32.08], [5.0, 3.07, 31.58], [4.94, 3.03, 30.05], [5.1, 6.28, 29.98], [2.06, 4.74, 29.87], [2.25, 4.71, 28.34], [1.05, 5.45, 27.65], [3.56, 5.41, 27.94], [2.24, 3.26, 27.83], [4.97, 2.93, 27.41], [5.03, 6.27, 46.56], [0.75, 8.74, 46.12], [3.77, 8.74, 46.12], [5.03, 1.33, 46.11], [5.03, 9.47, 45.57], [5.03, 9.46, 44.03], [2.26, 7.87, 44.06], [5.03, 6.27, 44.01], [5.03, 6.27, 42.47], [3.77, 7.0, 41.94], [0.75, 7.0, 41.94], [2.26, 0.02, 41.94], [5.03, 9.47, 41.4], [2.26, 7.87, 39.66], [3.52, 0.75, 39.11], [1.01, 0.75, 39.11], [5.03, 7.73, 39.11], [5.03, 6.27, 38.58], [2.26, 1.48, 37.05], [5.03, 9.47, 37.02], [2.26, 7.87, 36.99], [2.26, 7.87, 35.46], [1.01, 8.6, 34.92], [3.52, 8.6, 34.93], [2.26, 6.41, 34.93], [2.26, 1.48, 34.38], [5.03, 9.47, 32.64], [3.54, 7.13, 32.09], [1.02, 7.14, 32.13], [2.28, 9.33, 32.08], [2.27, 7.86, 31.57], [2.25, 7.84, 30.04], [2.28, 1.54, 29.98], [5.05, 9.26, 30.01], [5.09, 9.4, 28.48], [3.84, 0.57, 27.98], [0.79, 0.59, 28.02], [5.09, 7.99, 27.82], [2.37, 8.05, 27.42]], "relaxed_positions_A": [[5.28, 5.75, 7.2], [2.24, 7.22, 7.87], [3.23, 5.1, 7.48], [3.8, 2.83, 7.84], [2.81, 1.77, 8.91], [0.54, 6.74, 8.48], [1.46, 0.59, 9.29], [2.94, 8.13, 9.84], [2.2, 3.08, 10.08], [4.01, 5.29, 9.66], [1.21, 5.62, 9.85], [5.32, 7.96, 9.7], [5.39, 3.29, 9.89], [4.1, 0.93, 10.0], [0.16, 0.1, 10.71], [2.65, 4.8, 10.87], [1.52, 8.72, 11.7], [0.01, 6.51, 11.85], [0.38, 1.68, 11.89], [4.02, 3.74, 11.97], [1.23, 4.41, 12.17], [3.09, 6.44, 11.96], [2.83, 1.57, 12.15], [4.29, 8.92, 12.22], [2.77, 8.02, 13.11], [0.0, 3.22, 13.11], [1.21, 7.07, 13.91], [2.73, 4.91, 14.1], [2.35, 0.07, 14.17], [4.33, 2.06, 14.21], [1.56, 2.78, 14.27], [5.12, 4.77, 14.3], [5.5, 9.51, 14.37], [3.97, 7.36, 14.57], [0.0, 6.41, 15.37], [2.77, 1.62, 15.37], [1.56, 5.46, 16.17], [0.04, 3.31, 16.36], [0.41, 8.05, 16.43], [3.97, 0.46, 16.47], [1.21, 1.18, 16.53], [3.18, 3.17, 16.56], [2.8, 7.91, 16.63], [4.33, 5.76, 16.83], [2.77, 4.81, 17.63], [0.0, 0.02, 17.63], [1.21, 3.86, 18.43], [2.73, 1.71, 18.62], [2.35, 6.45, 18.7], [4.33, 8.44, 18.73], [1.56, 9.16, 18.79], [5.12, 1.57, 18.82], [5.5, 6.31, 18.89], [3.97, 4.16, 19.09], [5.53, 3.18, 19.88], [2.8, 8.02, 19.93], [1.53, 2.26, 20.74], [0.02, 0.08, 20.87], [0.37, 4.8, 21.01], [4.07, 6.84, 20.8], [1.3, 7.45, 21.15], [3.17, 9.56, 21.13], [2.74, 4.71, 21.02], [4.27, 2.54, 21.32], [2.82, 1.6, 22.32], [5.44, 6.43, 22.15], [1.23, 0.65, 22.97], [2.54, 7.97, 23.3], [2.35, 3.32, 23.28], [4.01, 5.39, 22.9], [1.17, 5.76, 23.62], [4.95, 8.06, 23.1], [5.52, 3.29, 23.21], [4.09, 1.09, 23.75], [5.47, 9.54, 24.15], [2.93, 4.87, 24.34], [1.0, 8.51, 25.21], [5.38, 6.38, 25.7], [4.55, 4.15, 25.17], [3.16, 6.63, 25.22], [2.26, 1.48, 46.56], [3.52, 3.95, 46.12], [1.01, 3.95, 46.13], [2.26, 6.12, 46.12], [2.26, 4.67, 45.58], [2.26, 4.67, 44.04], [5.03, 3.08, 44.07], [2.27, 1.47, 44.02], [2.26, 1.48, 42.48], [1.01, 2.21, 41.95], [3.52, 2.21, 41.95], [5.03, 4.82, 41.95], [2.26, 4.67, 41.41], [5.03, 3.08, 39.67], [0.75, 5.54, 39.12], [3.77, 5.54, 39.12], [2.27, 2.94, 39.12], [2.26, 1.48, 38.59], [5.03, 6.27, 37.05], [2.26, 4.67, 37.03], [5.03, 3.07, 37.0], [5.03, 3.08, 35.47], [3.78, 3.81, 34.93], [0.75, 3.81, 34.93], [5.03, 1.62, 34.93], [5.03, 6.27, 34.39], [2.26, 4.67, 32.65], [0.75, 2.36, 32.1], [3.76, 2.35, 32.16], [5.02, 4.54, 32.09], [5.01, 3.07, 31.59], [4.95, 3.03, 30.05], [5.1, 6.28, 29.99], [2.08, 4.74, 29.89], [2.27, 4.7, 28.36], [1.06, 5.44, 27.67], [3.58, 5.4, 27.94], [2.26, 3.25, 27.85], [4.98, 2.92, 27.42], [5.03, 6.27, 46.56], [0.75, 8.74, 46.12], [3.78, 8.74, 46.13], [5.03, 1.33, 46.12], [5.03, 9.47, 45.58], [5.03, 9.46, 44.04], [2.26, 7.87, 44.07], [5.03, 6.27, 44.02], [5.03, 6.27, 42.48], [3.78, 7.0, 41.95], [0.75, 7.0, 41.95], [2.27, 0.02, 41.95], [5.03, 9.47, 41.41], [2.26, 7.87, 39.67], [3.52, 0.75, 39.12], [1.01, 0.75, 39.12], [5.03, 7.73, 39.12], [5.03, 6.27, 38.59], [2.27, 1.48, 37.05], [5.03, 9.47, 37.03], [2.26, 7.87, 37.0], [2.26, 7.87, 35.47], [1.01, 8.6, 34.93], [3.52, 8.6, 34.93], [2.27, 6.41, 34.93], [2.26, 1.48, 34.39], [5.03, 9.47, 32.65], [3.54, 7.13, 32.1], [1.02, 7.14, 32.13], [2.28, 9.33, 32.09], [2.28, 7.86, 31.58], [2.25, 7.84, 30.05], [2.28, 1.54, 29.99], [5.06, 9.27, 30.02], [5.09, 9.41, 28.49], [3.84, 0.57, 27.99], [0.8, 0.6, 28.02], [5.1, 7.99, 27.83], [2.38, 8.05, 27.43]], "largest_force_eV_per_A": 0.053}, "notes_on_the_results": {"warnings": ["LaFeO₃'s bare levels, and so the dipole, are those of its partly filled plane, and may be far from a real surface's. So may the line-up, where the crystals hardly bond."]}, "run_times": ["structure search with the learned potential PET-MAD and D3 (158 atoms): 567 s on 16 vCPUs (AMD EPYC).", "r²SCAN+rVV10 potentials and edges of a bulk crystal in our DFT code, 2 runs (13 to 20 atoms): 5 to 11 s each on 16 vCPUs (AMD EPYC).", "HSE06 band edges of a bulk crystal in our DFT code, 2 runs (13 to 20 atoms): 21 to 29 s each on 16 vCPUs (AMD EPYC, Intel Xeon).", "r²SCAN+rVV10 relaxation of a slab in our DFT code, 7 runs (78 to 158 atoms): 179 to 1,370 s each on 16 vCPUs (Intel Xeon).", "r²SCAN+rVV10 single point of a slab in our DFT code, 7 runs (78 to 158 atoms): 77 to 589 s each on 16 vCPUs (Intel Xeon)."]}